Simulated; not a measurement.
{"series": "Reactions of MoF6 in the gas: exchange at Mo–F", "what_changes": "the other molecule", "about": "These values are gathered from the members' own records, and the series may have further members that aren't given here. A pair of members is compared in the methods that have both. The methods disagree on it if two put it in opposite orders, each by more than any stated margin, and it's otherwise too close to tell if one is within that margin. Signs are counted likewise. A percentage is null where the mean size is within the margin. Agreement between methods doesn't show that they're right.", "quantities": [{"quantity": "the reaction's enthalpy at 298 K, in kJ/mol", "methods_and_checks": ["Single points in def2-TZVPD in PySCF, on ωB97X-D3(BJ) structures (or in a few cases ωB97X-V's) that the learned potential OrbMol-v2 proposed, with harmonic thermal terms. Each is one reaction of free molecules in the gas, which was listed by rule, and the pair may react faster in another way. Against measurements on small molecules, ωB97M-V missed three of our five marks. Its reaction enthalpies are off by 7 kJ/mol on average (8%) in 27 cases with no transition metal, which passed, and by 20 (24%) in 14 with one, which missed. Its 16 rates of abstraction are off threefold on average, which passed. Its 12 other rates are off twentyfold, and their changes between like cases by 106%, which missed. The worst are its only two of transition metals: Ti(NMe2)4 with NH3 is ten million times too slow, for no known reason, and Fe(CO)4 with H2, which changes spin, 20,000 times too fast. Its 20 activation energies are off by 7 kJ/mol (42%), which missed. In that order CCSD(T), which lacks that Ti case, is off by 6%, 16%, elevenfold, eightfold and 21%. Four more cases have no calculated rate. Nearly all the rates are of silanes and germanes, and none is of Mo, W, Ru, Rh or Ir, nor of an exchange between centres, a silylation, an addition to an oxo or a transfer of O."], "members": [{"member": "MoF6 + (CH3)2NNH2 → Mo(CH3N(CH3)NH)F5 + HF", "ωB97M-V": -55.9, "PW6B95-D3(BJ)": -62.1, "PBE0-D3(BJ)": -53.2, "r²SCAN-D4": -38.7}, {"member": "MoF6 + (CH3)3CNH2 → Mo((CH3)3CNH)F5 + HF", "ωB97M-V": 5.7, "PW6B95-D3(BJ)": -4.9, "PBE0-D3(BJ)": -0.7, "r²SCAN-D4": 16.0}, {"member": "MoF6 + Al(C2H5)3 → Mo(C2H5)F5 + Al(C2H5)2F", "ωB97M-V": -103.2, "PW6B95-D3(BJ)": -107.5, "PBE0-D3(BJ)": -96.2, "r²SCAN-D4": -83.1}, {"member": "MoF6 + Al(CH3)2Cl → MoClF5 + Al(CH3)2F", "ωB97M-V": 11.4, "PW6B95-D3(BJ)": 0.1, "PBE0-D3(BJ)": 5.3, "r²SCAN-D4": 5.6}, {"member": "MoF6 + Al(CH3)3 → Mo(CH3)F5 + Al(CH3)2F", "ωB97M-V": -80.0, "PW6B95-D3(BJ)": -82.7, "PBE0-D3(BJ)": -72.8, "r²SCAN-D4": -58.7}, {"member": "MoF6 + Al(N(CH3)2)3 → Mo(N(CH3)2)F5 + Al(N(CH3)2)2F", "note": "Its own record has doubts.", "ωB97M-V": -113.6, "PW6B95-D3(BJ)": -125.4, "PBE0-D3(BJ)": -117.9, "r²SCAN-D4": -112.5}, {"member": "MoF6 + AlCl3 → MoClF5 + AlCl2F", "note": "Its own record has doubts.", "ωB97M-V": 10.6, "PW6B95-D3(BJ)": 0.0, "PBE0-D3(BJ)": 4.6, "r²SCAN-D4": 4.2}, {"member": "MoF6 + AlH(CH3)2 → MoHF5 + Al(CH3)2F", "note": "Its own record has doubts.", "ωB97M-V": -84.3, "PW6B95-D3(BJ)": -82.1, "PBE0-D3(BJ)": -76.6, "r²SCAN-D4": -57.8}, {"member": "MoF6 + AlH3 → MoHF5 + AlH2F", "note": "Its own record has doubts.", "ωB97M-V": -76.1, "PW6B95-D3(BJ)": -73.8, "PBE0-D3(BJ)": -68.1, "r²SCAN-D4": -49.3}, {"member": "MoF6 + AlI3 → MoF5I + AlFI2", "note": "Its own record has doubts.", "ωB97M-V": 15.4, "PW6B95-D3(BJ)": -2.4, "PBE0-D3(BJ)": 5.8, "r²SCAN-D4": 0.6}, {"member": "MoF6 + BCl3 → MoClF5 + BCl2F", "ωB97M-V": -27.0, "PW6B95-D3(BJ)": -37.6, "PBE0-D3(BJ)": -32.5, "r²SCAN-D4": -32.4}, {"member": "MoF6 + BH3 → MoHF5 + BH2F", "ωB97M-V": -37.9, "PW6B95-D3(BJ)": -39.2, "PBE0-D3(BJ)": -34.4, "r²SCAN-D4": -10.4}, {"member": "MoF6 + CH3C(O)OH → Mo(CH3C(O)O)F5 + HF", "ωB97M-V": 32.7, "PW6B95-D3(BJ)": 24.4, "PBE0-D3(BJ)": 27.6, "r²SCAN-D4": 33.3}, {"member": "MoF6 + CH3CH(CH3)OH → Mo(CH3CH(CH3)O)F5 + HF", "ωB97M-V": -38.3, "PW6B95-D3(BJ)": -47.4, "PBE0-D3(BJ)": -44.7, "r²SCAN-D4": -35.8}, {"member": "MoF6 + CH3CH2OH → Mo(CH3CH2O)F5 + HF", "ωB97M-V": -34.7, "PW6B95-D3(BJ)": -43.0, "PBE0-D3(BJ)": -40.4, "r²SCAN-D4": -33.0}, {"member": "MoF6 + CH3OH → Mo(CH3O)F5 + HF", "ωB97M-V": -30.5, "PW6B95-D3(BJ)": -37.9, "PBE0-D3(BJ)": -35.6, "r²SCAN-D4": -29.4}, {"member": "MoF6 + CH3SH → Mo(CH3S)F5 + HF", "ωB97M-V": 37.1, "PW6B95-D3(BJ)": 16.8, "PBE0-D3(BJ)": 19.4, "r²SCAN-D4": 31.8}, {"member": "MoF6 + Ga(CH3)3 → Mo(CH3)F5 + Ga(CH3)2F", "ωB97M-V": -9.6, "PW6B95-D3(BJ)": -14.0, "PBE0-D3(BJ)": -4.6, "r²SCAN-D4": 9.5}, {"member": "MoF6 + GeH4 → MoHF5 + GeH3F", "ωB97M-V": 57.6, "PW6B95-D3(BJ)": 59.5, "PBE0-D3(BJ)": 65.0, "r²SCAN-D4": 87.5}, {"member": "MoF6 + H2O2 → Mo(OOH)F5 + HF", "ωB97M-V": -0.8, "PW6B95-D3(BJ)": -5.8, "PBE0-D3(BJ)": -2.2, "r²SCAN-D4": -6.7}, {"member": "MoF6 + HBr → MoBrF5 + HF", "note": "Its own record has doubts.", "ωB97M-V": 39.0, "PW6B95-D3(BJ)": 22.2, "PBE0-D3(BJ)": 22.6, "r²SCAN-D4": 30.8}, {"member": "MoF6 + HCOOH → Mo(HCOO)F5 + HF", "ωB97M-V": 42.0, "PW6B95-D3(BJ)": 34.8, "PBE0-D3(BJ)": 37.0, "r²SCAN-D4": 41.9}, {"member": "MoF6 + HCl → MoClF5 + HF", "note": "Its own record has doubts.", "ωB97M-V": 36.0, "PW6B95-D3(BJ)": 24.0, "PBE0-D3(BJ)": 23.7, "r²SCAN-D4": 30.9}, {"member": "MoF6 + HI → MoF5I + HF", "ωB97M-V": 52.2, "PW6B95-D3(BJ)": 27.9, "PBE0-D3(BJ)": 29.0, "r²SCAN-D4": 38.6}, {"member": "MoF6 + HN(CH3)2 → Mo(N(CH3)2)F5 + HF", "ωB97M-V": -11.0, "PW6B95-D3(BJ)": -22.0, "PBE0-D3(BJ)": -18.0, "r²SCAN-D4": -6.3}, {"member": "MoF6 + In(CH3)3 → Mo(CH3)F5 + In(CH3)2F", "note": "Its own record has doubts.", "ωB97M-V": 2.0, "PW6B95-D3(BJ)": -3.1, "PBE0-D3(BJ)": 5.8, "r²SCAN-D4": 17.3}, {"member": "MoF6 + N2H4 → Mo(NH2NH)F5 + HF", "ωB97M-V": -34.9, "PW6B95-D3(BJ)": -40.7, "PBE0-D3(BJ)": -35.3, "r²SCAN-D4": -21.0}, {"member": "MoF6 + PH3 → Mo(PH2)F5 + HF", "ωB97M-V": 82.8, "PW6B95-D3(BJ)": 73.6, "PBE0-D3(BJ)": 75.3, "r²SCAN-D4": 101.0}, {"member": "MoF6 + Si2Cl6 → Mo(SiCl3)F5 + SiCl3F", "ωB97M-V": -67.7, "PW6B95-D3(BJ)": -60.7, "PBE0-D3(BJ)": -42.3, "r²SCAN-D4": -28.7}, {"member": "MoF6 + Si2H6 → Mo(SiH3)F5 + SiH3F", "ωB97M-V": -60.7, "PW6B95-D3(BJ)": -52.5, "PBE0-D3(BJ)": -33.1, "r²SCAN-D4": -9.0}, {"member": "MoF6 + Si2H6 → MoHF5 + SiH3SiH2F", "ωB97M-V": -5.5, "PW6B95-D3(BJ)": -2.1, "PBE0-D3(BJ)": 4.2, "r²SCAN-D4": 24.6}, {"member": "MoF6 + SiCl4 → MoClF5 + SiCl3F", "ωB97M-V": -17.4, "PW6B95-D3(BJ)": -27.3, "PBE0-D3(BJ)": -21.5, "r²SCAN-D4": -25.2}, {"member": "MoF6 + SiH(CH3)3 → MoHF5 + SiF(CH3)3", "note": "Its own record has doubts.", "ωB97M-V": -44.2, "PW6B95-D3(BJ)": -39.6, "PBE0-D3(BJ)": -34.0, "r²SCAN-D4": -15.6}, {"member": "MoF6 + SiH2Cl2 → MoClF5 + SiH2ClF", "ωB97M-V": -10.0, "PW6B95-D3(BJ)": -20.4, "PBE0-D3(BJ)": -14.4, "r²SCAN-D4": -16.4}, {"member": "MoF6 + SiH2Cl2 → MoHF5 + SiHCl2F", "ωB97M-V": -33.4, "PW6B95-D3(BJ)": -28.7, "PBE0-D3(BJ)": -23.3, "r²SCAN-D4": -5.9}, {"member": "MoF6 + SiH2I2 → MoF5I + SiH2FI", "ωB97M-V": -5.7, "PW6B95-D3(BJ)": -24.2, "PBE0-D3(BJ)": -14.2, "r²SCAN-D4": -19.2}, {"member": "MoF6 + SiH3N(CH3)2 → Mo(N(CH3)2)F5 + SiH3F", "note": "Its own record has doubts.", "ωB97M-V": -88.8, "PW6B95-D3(BJ)": -101.1, "PBE0-D3(BJ)": -90.6, "r²SCAN-D4": -87.4}, {"member": "MoF6 + SiH4 → Mo(SiH3)F5 + HF", "ωB97M-V": 70.3, "PW6B95-D3(BJ)": 71.3, "PBE0-D3(BJ)": 75.4, "r²SCAN-D4": 115.3}, {"member": "MoF6 + SiHCl3 → Mo(SiCl3)F5 + HF", "ωB97M-V": 80.7, "PW6B95-D3(BJ)": 77.6, "PBE0-D3(BJ)": 81.9, "r²SCAN-D4": 116.8}, {"member": "MoF6 + TiCl4 → MoClF5 + TiCl3F", "ωB97M-V": 7.0, "PW6B95-D3(BJ)": 2.6, "PBE0-D3(BJ)": 3.2, "r²SCAN-D4": 3.1}, {"member": "MoF6 + Zn(C2H5)2 → Mo(C2H5)F5 + Zn(C2H5)F", "ωB97M-V": -17.0, "PW6B95-D3(BJ)": -21.5, "PBE0-D3(BJ)": -12.3, "r²SCAN-D4": 2.9}], "agreement": {"margin": 4.0, "all methods": {"on_each_member's_sign": {"agree": 31, "disagree": 3, "too_close_to_tell": 7}, "on_each_pair's_order": {"agree": 695, "disagree": 61, "too_close_to_tell": 64}}, "PW6B95-D3(BJ) against ωB97M-V": {"on_each_member's_sign": {"agree": 33, "disagree": 1, "too_close_to_tell": 7}, "on_each_pair's_order": {"agree": 749, "disagree": 6, "too_close_to_tell": 65}, "mean_difference": -6.57, "mean_absolute_difference_as_percent_of_the_mean_size": 20.3, "mean_absolute_difference_in_changes_between_members_as_percent_of_their_mean_size": 14.8}, "PBE0-D3(BJ) against ωB97M-V": {"on_each_member's_sign": {"agree": 36, "disagree": 1, "too_close_to_tell": 4}, "on_each_pair's_order": {"agree": 739, "disagree": 13, "too_close_to_tell": 68}, "mean_difference": -0.668, "mean_absolute_difference_as_percent_of_the_mean_size": 19.2, "mean_absolute_difference_in_changes_between_members_as_percent_of_their_mean_size": 19.0}, "r²SCAN-D4 against ωB97M-V": {"on_each_member's_sign": {"agree": 34, "disagree": 2, "too_close_to_tell": 5}, "on_each_pair's_order": {"agree": 703, "disagree": 56, "too_close_to_tell": 61}, "mean_difference": 10.6, "mean_absolute_difference_as_percent_of_the_mean_size": 38.3, "mean_absolute_difference_in_changes_between_members_as_percent_of_their_mean_size": 34.9}}}, {"quantity": "the enthalpy of the fastest path's highest saddle over the free reactants at 298 K, in kJ/mol", "methods_and_checks": ["Single points in def2-TZVPD in PySCF, on ωB97X-D3(BJ) structures (or in a few cases ωB97X-V's) that the learned potential OrbMol-v2 proposed, with harmonic thermal terms. Each is one reaction of free molecules in the gas, which was listed by rule, and the pair may react faster in another way. Against measurements on small molecules, ωB97M-V missed three of our five marks. Its reaction enthalpies are off by 7 kJ/mol on average (8%) in 27 cases with no transition metal, which passed, and by 20 (24%) in 14 with one, which missed. Its 16 rates of abstraction are off threefold on average, which passed. Its 12 other rates are off twentyfold, and their changes between like cases by 106%, which missed. The worst are its only two of transition metals: Ti(NMe2)4 with NH3 is ten million times too slow, for no known reason, and Fe(CO)4 with H2, which changes spin, 20,000 times too fast. Its 20 activation energies are off by 7 kJ/mol (42%), which missed. In that order CCSD(T), which lacks that Ti case, is off by 6%, 16%, elevenfold, eightfold and 21%. Four more cases have no calculated rate. Nearly all the rates are of silanes and germanes, and none is of Mo, W, Ru, Rh or Ir, nor of an exchange between centres, a silylation, an addition to an oxo or a transfer of O."], "members": [{"member": "MoF6 + (CH3)2NNH2 → Mo(CH3N(CH3)NH)F5 + HF", "ωB97M-V": 27.2, "PW6B95-D3(BJ)": 16.8, "PBE0-D3(BJ)": 24.6, "r²SCAN-D4": 17.7}, {"member": "MoF6 + (CH3)3CNH2 → Mo((CH3)3CNH)F5 + HF", "ωB97M-V": 59.6, "PW6B95-D3(BJ)": 56.5, "PBE0-D3(BJ)": 57.6, "r²SCAN-D4": 56.1}, {"member": "MoF6 + Al(C2H5)3 → Mo(C2H5)F5 + Al(C2H5)2F", "ωB97M-V": 5.6, "PW6B95-D3(BJ)": -16.5, "PBE0-D3(BJ)": -7.5, "r²SCAN-D4": -24.1}, {"member": "MoF6 + Al(CH3)2Cl → MoClF5 + Al(CH3)2F", "ωB97M-V": 14.3, "PW6B95-D3(BJ)": 5.0, "PBE0-D3(BJ)": 13.1, "r²SCAN-D4": 9.4}, {"member": "MoF6 + Al(CH3)3 → Mo(CH3)F5 + Al(CH3)2F", "ωB97M-V": 7.4, "PW6B95-D3(BJ)": -5.4, "PBE0-D3(BJ)": 1.1, "r²SCAN-D4": -12.1}, {"member": "MoF6 + Al(N(CH3)2)3 → Mo(N(CH3)2)F5 + Al(N(CH3)2)2F", "note": "Its own record has doubts.", "ωB97M-V": -5.5, "PW6B95-D3(BJ)": -32.6, "PBE0-D3(BJ)": -25.0, "r²SCAN-D4": -47.5}, {"member": "MoF6 + AlCl3 → MoClF5 + AlCl2F", "note": "Its own record has doubts.", "ωB97M-V": -1.0, "PW6B95-D3(BJ)": -8.3, "PBE0-D3(BJ)": -2.2, "r²SCAN-D4": -5.1}, {"member": "MoF6 + AlH(CH3)2 → MoHF5 + Al(CH3)2F", "note": "Its own record has doubts.", "ωB97M-V": -3.8, "PW6B95-D3(BJ)": -10.5, "PBE0-D3(BJ)": -6.3, "r²SCAN-D4": -14.5}, {"member": "MoF6 + AlH3 → MoHF5 + AlH2F", "note": "Its own record has doubts.", "ωB97M-V": -3.9, "PW6B95-D3(BJ)": -9.8, "PBE0-D3(BJ)": -6.1, "r²SCAN-D4": -13.7}, {"member": "MoF6 + AlI3 → MoF5I + AlFI2", "note": "Its own record has doubts.", "ωB97M-V": -0.6, "PW6B95-D3(BJ)": -14.3, "PBE0-D3(BJ)": -6.4, "r²SCAN-D4": -4.7}, {"member": "MoF6 + BCl3 → MoClF5 + BCl2F", "ωB97M-V": 62.6, "PW6B95-D3(BJ)": 63.1, "PBE0-D3(BJ)": 68.6, "r²SCAN-D4": 61.6}, {"member": "MoF6 + BH3 → MoHF5 + BH2F", "ωB97M-V": 23.5, "PW6B95-D3(BJ)": 18.7, "PBE0-D3(BJ)": 20.3, "r²SCAN-D4": 15.3}, {"member": "MoF6 + CH3C(O)OH → Mo(CH3C(O)O)F5 + HF", "ωB97M-V": 32.5, "PW6B95-D3(BJ)": 28.2, "PBE0-D3(BJ)": 30.3, "r²SCAN-D4": 27.5}, {"member": "MoF6 + CH3CH(CH3)OH → Mo(CH3CH(CH3)O)F5 + HF", "ωB97M-V": 35.5, "PW6B95-D3(BJ)": 34.4, "PBE0-D3(BJ)": 35.9, "r²SCAN-D4": 24.0}, {"member": "MoF6 + CH3CH2OH → Mo(CH3CH2O)F5 + HF", "ωB97M-V": 37.1, "PW6B95-D3(BJ)": 35.4, "PBE0-D3(BJ)": 36.8, "r²SCAN-D4": 24.8}, {"member": "MoF6 + CH3OH → Mo(CH3O)F5 + HF", "ωB97M-V": 39.3, "PW6B95-D3(BJ)": 37.8, "PBE0-D3(BJ)": 39.5, "r²SCAN-D4": 27.2}, {"member": "MoF6 + CH3SH → Mo(CH3S)F5 + HF", "ωB97M-V": 63.3, "PW6B95-D3(BJ)": 52.9, "PBE0-D3(BJ)": 51.4, "r²SCAN-D4": 46.3}, {"member": "MoF6 + Ga(CH3)3 → Mo(CH3)F5 + Ga(CH3)2F", "ωB97M-V": 31.6, "PW6B95-D3(BJ)": 21.2, "PBE0-D3(BJ)": 31.3, "r²SCAN-D4": 17.1}, {"member": "MoF6 + GeH4 → MoHF5 + GeH3F", "ωB97M-V": 111.0, "PW6B95-D3(BJ)": 102.7, "PBE0-D3(BJ)": 110.9, "r²SCAN-D4": 112.4}, {"member": "MoF6 + H2O2 → Mo(OOH)F5 + HF", "ωB97M-V": 52.5, "PW6B95-D3(BJ)": 49.0, "PBE0-D3(BJ)": 48.6, "r²SCAN-D4": 30.2}, {"member": "MoF6 + HBr → MoBrF5 + HF", "note": "Its own record has doubts.", "ωB97M-V": 94.6, "PW6B95-D3(BJ)": 87.0, "PBE0-D3(BJ)": 84.9, "r²SCAN-D4": 76.7}, {"member": "MoF6 + HCOOH → Mo(HCOO)F5 + HF", "ωB97M-V": 42.5, "PW6B95-D3(BJ)": 38.9, "PBE0-D3(BJ)": 40.9, "r²SCAN-D4": 38.9}, {"member": "MoF6 + HCl → MoClF5 + HF", "note": "Its own record has doubts.", "ωB97M-V": 91.6, "PW6B95-D3(BJ)": 86.9, "PBE0-D3(BJ)": 84.5, "r²SCAN-D4": 75.3}, {"member": "MoF6 + HI → MoF5I + HF", "ωB97M-V": 107.4, "PW6B95-D3(BJ)": 94.0, "PBE0-D3(BJ)": 93.2, "r²SCAN-D4": 86.6}, {"member": "MoF6 + HN(CH3)2 → Mo(N(CH3)2)F5 + HF", "ωB97M-V": 47.5, "PW6B95-D3(BJ)": 44.9, "PBE0-D3(BJ)": 45.6, "r²SCAN-D4": 40.7}, {"member": "MoF6 + In(CH3)3 → Mo(CH3)F5 + In(CH3)2F", "note": "Its own record has doubts.", "ωB97M-V": 31.1, "PW6B95-D3(BJ)": 18.6, "PBE0-D3(BJ)": 29.9, "r²SCAN-D4": 14.8}, {"member": "MoF6 + N2H4 → Mo(NH2NH)F5 + HF", "ωB97M-V": 29.1, "PW6B95-D3(BJ)": 18.8, "PBE0-D3(BJ)": 19.4, "r²SCAN-D4": 12.9}, {"member": "MoF6 + PH3 → Mo(PH2)F5 + HF", "ωB97M-V": 129.2, "PW6B95-D3(BJ)": 120.3, "PBE0-D3(BJ)": 116.7, "r²SCAN-D4": 120.7}, {"member": "MoF6 + Si2H6 → Mo(SiH3)F5 + SiH3F", "ωB97M-V": 162.0, "PW6B95-D3(BJ)": 143.5, "PBE0-D3(BJ)": 160.0, "r²SCAN-D4": 160.1}, {"member": "MoF6 + Si2H6 → MoHF5 + SiH3SiH2F", "ωB97M-V": 88.0, "PW6B95-D3(BJ)": 78.8, "PBE0-D3(BJ)": 87.1, "r²SCAN-D4": 87.6}, {"member": "MoF6 + SiCl4 → MoClF5 + SiCl3F", "ωB97M-V": 116.6, "PW6B95-D3(BJ)": 108.2, "PBE0-D3(BJ)": 119.9, "r²SCAN-D4": 112.6}, {"member": "MoF6 + SiH(CH3)3 → MoHF5 + SiF(CH3)3", "note": "Its own record has doubts.", "ωB97M-V": 54.9, "PW6B95-D3(BJ)": 47.0, "PBE0-D3(BJ)": 55.0, "r²SCAN-D4": 54.7}, {"member": "MoF6 + SiH2Cl2 → MoClF5 + SiH2ClF", "ωB97M-V": 101.2, "PW6B95-D3(BJ)": 92.8, "PBE0-D3(BJ)": 104.2, "r²SCAN-D4": 97.7}, {"member": "MoF6 + SiH2Cl2 → MoHF5 + SiHCl2F", "ωB97M-V": 83.5, "PW6B95-D3(BJ)": 72.9, "PBE0-D3(BJ)": 79.5, "r²SCAN-D4": 75.9}, {"member": "MoF6 + SiH2I2 → MoF5I + SiH2FI", "ωB97M-V": 94.9, "PW6B95-D3(BJ)": 75.8, "PBE0-D3(BJ)": 92.0, "r²SCAN-D4": 89.3}, {"member": "MoF6 + SiH3N(CH3)2 → Mo(N(CH3)2)F5 + SiH3F", "note": "Its own record has doubts.", "ωB97M-V": -5.2, "PW6B95-D3(BJ)": -12.4, "PBE0-D3(BJ)": 4.0, "r²SCAN-D4": -5.6}, {"member": "MoF6 + TiCl4 → MoClF5 + TiCl3F", "ωB97M-V": 41.8, "PW6B95-D3(BJ)": 35.8, "PBE0-D3(BJ)": 48.0, "r²SCAN-D4": 41.1}, {"member": "MoF6 + Zn(C2H5)2 → Mo(C2H5)F5 + Zn(C2H5)F", "ωB97M-V": 35.8, "PW6B95-D3(BJ)": 20.4, "PBE0-D3(BJ)": 32.8, "r²SCAN-D4": 18.5}], "agreement": {"margin": 4.0, "all methods": {"on_each_member's_sign": {"agree": 31, "disagree": 2, "too_close_to_tell": 5}, "on_each_pair's_order": {"agree": 612, "disagree": 20, "too_close_to_tell": 71}}, "PW6B95-D3(BJ) against ωB97M-V": {"on_each_member's_sign": {"agree": 32, "disagree": 2, "too_close_to_tell": 4}, "on_each_pair's_order": {"agree": 638, "disagree": 4, "too_close_to_tell": 61}, "mean_difference": -8.9, "mean_absolute_difference_as_percent_of_the_mean_size": 17.2, "mean_absolute_difference_in_changes_between_members_as_percent_of_their_mean_size": 13.4}, "PBE0-D3(BJ) against ωB97M-V": {"on_each_member's_sign": {"agree": 31, "disagree": 1, "too_close_to_tell": 6}, "on_each_pair's_order": {"agree": 638, "disagree": 5, "too_close_to_tell": 60}, "mean_difference": -3.17, "mean_absolute_difference_as_percent_of_the_mean_size": 9.0, "mean_absolute_difference_in_changes_between_members_as_percent_of_their_mean_size": 13.0}, "r²SCAN-D4 against ωB97M-V": {"on_each_member's_sign": {"agree": 32, "disagree": 2, "too_close_to_tell": 4}, "on_each_pair's_order": {"agree": 621, "disagree": 14, "too_close_to_tell": 68}, "mean_difference": -10.2, "mean_absolute_difference_as_percent_of_the_mean_size": 19.8, "mean_absolute_difference_in_changes_between_members_as_percent_of_their_mean_size": 20.2}}}]}